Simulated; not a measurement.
{"series": "Local modes of C_O–N_O in β-Ga₂O₃, by charge", "what_changes": "the charge", "about": "These values are gathered from the members' own records, and the series may have further members that aren't given here. A pair of members is compared in the methods that have both. The methods disagree on it if two put it in opposite orders, each by more than any stated margin, and it's otherwise too close to tell if one is within that margin. Signs are counted likewise. A percentage is null where the mean size is within the margin. Agreement between methods doesn't show that they're right.", "quantities": [{"quantity": "the harmonic wavenumber of the highest local vibrational mode of the defect's light atoms and their neighbours, in cm⁻¹", "methods_and_checks": ["Plane-wave PAW DFT in VASP, by finite displacements, in cells of 64 to 224 sites. Each method relaxes the defect itself, on one fixed lattice. A mode counts as local only outside the host's phonon bands, so a defect with none may still vibrate faster than one whose mode lies in a gap between them. Another method's value is for the mode that is highest in r²SCAN, though it may not be that method's own highest. It's r²SCAN's value times their ratio, which may be from a smaller cell or fewer k-points. A small v is a vacancy. For modes of heavier atoms, r²SCAN passed a check against 45 measured lines in semiconductors, with none in an oxide. It found no mode for one. Its harmonic values of the rest were 2.0% off on average and 9% at worst, and its changes between defects in one host were 8% off, with the right sign in 269 of the 270 that were over 3%. HSE06 was about 2% off, and PBEsol and RPBE 3 to 4% too low."], "members": [{"member": "-1", "note": "In r²SCAN it lies 3% above the host's phonon bands, but so near them that the longest longitudinal optical waves, which the cell lacks, may reach it. The light atom with the largest share is C (76%), which is nearest to N at 1.56 Å and Ga at 1.93 Å.", "r²SCAN": 836.0, "HSE06": 834.0, "PBEsol": 809.0, "RPBE": 820.0}, {"member": "+1", "note": "In r²SCAN it lies 81% above the host's phonon bands. The light atom with the largest share is C (55%), which is nearest to N at 1.30 Å and Ga at 1.96 Å.", "r²SCAN": 1467.0, "HSE06": 1521.0, "PBEsol": 1464.0, "RPBE": 1452.0}, {"member": "+3", "note": "In r²SCAN it lies 85% above the host's phonon bands. The light atom with the largest share is C (56%), which is nearest to N at 1.29 Å and O at 1.37 Å. Its form may be metastable in r²SCAN.", "r²SCAN": 1493.0, "HSE06": 1541.0, "PBEsol": 1472.0, "RPBE": 1454.0}], "agreement": {"margin": 10.0, "all methods": {"on_each_member's_sign": {"agree": 3, "disagree": 0}, "on_each_pair's_order": {"agree": 2, "disagree": 0, "too_close_to_tell": 1}}, "HSE06 against r²SCAN": {"on_each_member's_sign": {"agree": 3, "disagree": 0}, "on_each_pair's_order": {"agree": 3, "disagree": 0}, "mean_difference": 33.3, "mean_absolute_difference_as_percent_of_the_mean_size": 2.7, "mean_absolute_difference_in_changes_between_members_as_percent_of_their_mean_size": 8.5}, "PBEsol against r²SCAN": {"on_each_member's_sign": {"agree": 3, "disagree": 0}, "on_each_pair's_order": {"agree": 2, "disagree": 0, "too_close_to_tell": 1}, "mean_difference": -17.0, "mean_absolute_difference_as_percent_of_the_mean_size": 1.3, "mean_absolute_difference_in_changes_between_members_as_percent_of_their_mean_size": 3.7}, "RPBE against r²SCAN": {"on_each_member's_sign": {"agree": 3, "disagree": 0}, "on_each_pair's_order": {"agree": 2, "disagree": 0, "too_close_to_tell": 1}, "mean_difference": -23.3, "mean_absolute_difference_as_percent_of_the_mean_size": 1.8, "mean_absolute_difference_in_changes_between_members_as_percent_of_their_mean_size": 3.7}}}]}